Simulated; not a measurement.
{"series": "Ordered monolayers: R–PO(OH)₂ → RPO₃* + H₂; bare Rh(111); 4.60 molecules per nm²", "what_changes": "the tail", "about": "These values are gathered from the members' own records, and the series may have further members that aren't given here. A pair of members is compared in the methods that have both. The methods disagree on it if two put it in opposite orders, each by more than any stated margin, and it's otherwise too close to tell if one is within that margin. Signs are counted likewise. A percentage is null where the mean size is within the margin. Agreement between methods doesn't show that they're right.", "quantities": [{"quantity": "the energy of the equation, per molecule, in eV", "methods_and_checks": ["Plane-wave PAW DFT in VASP 6.6.1, at 0 K with no vibrations. rev-vdW-DF2 relaxed the structures, and r²SCAN+rVV10, optB88-vdW and BEEF-vdW are single points on those. These calculations missed our marks against measured monolayers, as their changes of work function are off by 69 to 87%, mostly too negative, and their energies are unchecked. A second, harder search of 55 random layers found a packing over 0.1 eV lower for 3 of them, by up to 0.3 eV (16%). It moved their changes of work function, which depend strongly on the packing, by about 0.14 eV (12%) on average, and by up to 1.6 eV."], "members": [{"member": "R = butyl", "rev-vdW-DF2": -1.06, "r²SCAN+rVV10": -1.29, "optB88-vdW": -1.3, "BEEF-vdW": -0.41}, {"member": "R = phenyl", "rev-vdW-DF2": -1.13, "r²SCAN+rVV10": -1.39, "optB88-vdW": -1.37, "BEEF-vdW": -0.42}, {"member": "R = octyl", "rev-vdW-DF2": -1.38, "r²SCAN+rVV10": -1.61, "optB88-vdW": -1.75, "BEEF-vdW": -0.66}, {"member": "R = dodecyl", "rev-vdW-DF2": -1.7, "r²SCAN+rVV10": -1.96, "optB88-vdW": -2.22, "BEEF-vdW": -0.85}, {"member": "R = octadecyl", "rev-vdW-DF2": -2.22, "r²SCAN+rVV10": -2.5, "optB88-vdW": -2.97, "BEEF-vdW": -1.16}], "agreement": {"margin": 0.1, "all methods": {"on_each_member's_sign": {"agree": 5, "disagree": 0}, "on_each_pair's_order": {"agree": 9, "disagree": 0, "too_close_to_tell": 1}}, "r²SCAN+rVV10 against rev-vdW-DF2": {"on_each_member's_sign": {"agree": 5, "disagree": 0}, "on_each_pair's_order": {"agree": 9, "disagree": 0, "too_close_to_tell": 1}, "mean_difference": -0.252, "mean_absolute_difference_as_percent_of_the_mean_size": 16.8, "mean_absolute_difference_in_changes_between_members_as_percent_of_their_mean_size": 4.5}, "optB88-vdW against rev-vdW-DF2": {"on_each_member's_sign": {"agree": 5, "disagree": 0}, "on_each_pair's_order": {"agree": 9, "disagree": 0, "too_close_to_tell": 1}, "mean_difference": -0.424, "mean_absolute_difference_as_percent_of_the_mean_size": 28.3, "mean_absolute_difference_in_changes_between_members_as_percent_of_their_mean_size": 45.0}, "BEEF-vdW against rev-vdW-DF2": {"on_each_member's_sign": {"agree": 5, "disagree": 0}, "on_each_pair's_order": {"agree": 9, "disagree": 0, "too_close_to_tell": 1}, "mean_difference": 0.798, "mean_absolute_difference_as_percent_of_the_mean_size": 53.3, "mean_absolute_difference_in_changes_between_members_as_percent_of_their_mean_size": 33.2}}}, {"quantity": "the change of work function, in eV", "methods_and_checks": ["Plane-wave PAW DFT in VASP 6.6.1, at 0 K with no vibrations. rev-vdW-DF2 relaxed the structures, and r²SCAN+rVV10, optB88-vdW and BEEF-vdW are single points on those. These calculations missed our marks against measured monolayers, as their changes of work function are off by 69 to 87%, mostly too negative, and their energies are unchecked. A second, harder search of 55 random layers found a packing over 0.1 eV lower for 3 of them, by up to 0.3 eV (16%). It moved their changes of work function, which depend strongly on the packing, by about 0.14 eV (12%) on average, and by up to 1.6 eV."], "members": [{"member": "R = butyl", "rev-vdW-DF2": -1.18, "r²SCAN+rVV10": -0.95, "optB88-vdW": -1.11, "BEEF-vdW": -0.9}, {"member": "R = phenyl", "rev-vdW-DF2": -1.35, "r²SCAN+rVV10": -1.14, "optB88-vdW": -1.29, "BEEF-vdW": -1.1}, {"member": "R = octyl", "rev-vdW-DF2": -1.17, "r²SCAN+rVV10": -0.95, "optB88-vdW": -1.1, "BEEF-vdW": -0.9}, {"member": "R = dodecyl", "rev-vdW-DF2": -1.15, "r²SCAN+rVV10": -0.93, "optB88-vdW": -1.07, "BEEF-vdW": -0.88}, {"member": "R = octadecyl", "rev-vdW-DF2": -1.14, "r²SCAN+rVV10": -0.92, "optB88-vdW": -1.08, "BEEF-vdW": -0.88}], "agreement": {"margin": 0.3, "all methods": {"on_each_member's_sign": {"agree": 5, "disagree": 0}, "on_each_pair's_order": {"agree": 0, "disagree": 0, "too_close_to_tell": 10}}, "r²SCAN+rVV10 against rev-vdW-DF2": {"on_each_member's_sign": {"agree": 5, "disagree": 0}, "on_each_pair's_order": {"agree": 0, "disagree": 0, "too_close_to_tell": 10}, "mean_difference": 0.22, "mean_absolute_difference_as_percent_of_the_mean_size": 18.4, "mean_absolute_difference_in_changes_between_members_as_percent_of_their_mean_size": null}, "optB88-vdW against rev-vdW-DF2": {"on_each_member's_sign": {"agree": 5, "disagree": 0}, "on_each_pair's_order": {"agree": 0, "disagree": 0, "too_close_to_tell": 10}, "mean_difference": 0.068, "mean_absolute_difference_as_percent_of_the_mean_size": 5.7, "mean_absolute_difference_in_changes_between_members_as_percent_of_their_mean_size": null}, "BEEF-vdW against rev-vdW-DF2": {"on_each_member's_sign": {"agree": 5, "disagree": 0}, "on_each_pair's_order": {"agree": 0, "disagree": 0, "too_close_to_tell": 10}, "mean_difference": 0.266, "mean_absolute_difference_as_percent_of_the_mean_size": 22.2, "mean_absolute_difference_in_changes_between_members_as_percent_of_their_mean_size": null}}}]}